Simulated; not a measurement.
{"series": "Sn clusters on bare cubic TaN(100), distorted", "what_changes": "the number of atoms", "about": "These values are gathered from the members' own records, and the series may have further members that aren't given here. A pair of members is compared in the methods that have both. The methods disagree on it if two put it in opposite orders, each by more than any stated margin, and it's otherwise too close to tell if one is within that margin. Signs are counted likewise. A percentage is null where the mean size is within the margin. Agreement between methods doesn't show that they're right.", "quantities": [{"quantity": "binding of the last atom, against a lone adatom, in eV", "methods_and_checks": ["Slab DFT in our DFT code, on the lowest flat and heaped clusters that a search with learned potentials and DFT found. Each semilocal method relaxed those, and any hybrid's or VASP's values are single points. A positive binding is a gain. One that breaks or much stretches a bond of the slab counts as reacted, and is used only where no other was found, or where most clusters react. A cluster is heaped if an atom sits on top of others, or stands over 1.2 Å above one and clearly further from the slab, so an upright one counts. Any other is called flat, and can be tilted, puckered or even three-dimensional. Either may be a saddle. This method missed our own marks against measurements. In r²SCAN+rVV10, dimers' binding on metals had a median error of 47% (0.09 eV; always guessing the measured median gives 34%), too strong in 6 of 14, with the right sign in 10 of 11 changes over 0.1 eV. Lone atoms' binding, nearly all on metals, had a median error of 26% (0.53 eV; always guessing the measured median gives 15%), too strong in 21 of 26, with the right sign in 48 of 62 changes over 0.1 eV. Whether the flat cluster of six is the lower gave the observed wetting in 50 of 59 pairs, and wrongly said 'wets' in 9 and 'does not wet' in 0, while guessing that metals alone are wetted gets 50. No nitride, silica or passivated face was among these. The search can miss a form's lowest cluster, and the slab, its mesh or a sheet's cell can be too small. A search of twice the effort from another seed, on 25 random pairs whose surface mostly stays intact, ended over 0.1 eV lower for 8 of 129 structures and as much higher for 1 (by at most 1.2 eV, or 11% of that one's binding against free atoms). It found 6 forms that the first hadn't, and missed 3. With a denser mesh (and a metal one layer thicker) or a wider sheet, the binding per atom of 12 clusters of four against free atoms moved by at most 0.09 eV (2%). Heaped less flat moved by at most 0.11 eV (10% of its mean size), but for one case whose new search missed the lowest heap, by 2.0 eV."], "members": [{"member": "2 atoms", "note": "Its own record lists doubts.", "PBEsol": 0.09, "r²SCAN+rVV10": -0.06, "RPBE": 0.05}, {"member": "3 atoms", "note": "Its own record lists doubts.", "PBEsol": -0.01, "r²SCAN+rVV10": -0.19, "RPBE": -0.01}, {"member": "4 atoms", "note": "Its own record lists doubts.", "PBEsol": 0.06, "r²SCAN+rVV10": -0.02, "RPBE": 0.22}, {"member": "5 atoms", "note": "Its own record lists doubts.", "PBEsol": 0.02, "r²SCAN+rVV10": 0.36, "RPBE": 0.4}, {"member": "6 atoms", "note": "Its own record lists doubts.", "PBEsol": 0.14, "r²SCAN+rVV10": 0.1}], "agreement": {"margin": 0.05, "all methods": {"on_each_member's_sign": {"agree": 1, "disagree": 1, "too_close_to_tell": 3}, "on_each_pair's_order": {"agree": 4, "disagree": 2, "too_close_to_tell": 4}}, "r²SCAN+rVV10 against PBEsol": {"on_each_member's_sign": {"agree": 1, "disagree": 1, "too_close_to_tell": 3}, "on_each_pair's_order": {"agree": 4, "disagree": 2, "too_close_to_tell": 4}, "mean_difference": -0.022, "mean_absolute_difference_as_percent_of_the_mean_size": 246.9, "mean_absolute_difference_in_changes_between_members_as_percent_of_their_mean_size": 310.8}, "RPBE against PBEsol": {"on_each_member's_sign": {"agree": 1, "disagree": 0, "too_close_to_tell": 3}, "on_each_pair's_order": {"agree": 2, "disagree": 1, "too_close_to_tell": 3}, "mean_difference": 0.125, "mean_absolute_difference_as_percent_of_the_mean_size": null, "mean_absolute_difference_in_changes_between_members_as_percent_of_their_mean_size": 417.6}}}, {"quantity": "heaped less flat, for the whole cluster (positive if flat is lower), in eV", "methods_and_checks": ["Slab DFT in our DFT code, on the lowest flat and heaped clusters that a search with learned potentials and DFT found. Each semilocal method relaxed those, and any hybrid's or VASP's values are single points. A positive binding is a gain. One that breaks or much stretches a bond of the slab counts as reacted, and is used only where no other was found, or where most clusters react. A cluster is heaped if an atom sits on top of others, or stands over 1.2 Å above one and clearly further from the slab, so an upright one counts. Any other is called flat, and can be tilted, puckered or even three-dimensional. Either may be a saddle. This method missed our own marks against measurements. In r²SCAN+rVV10, dimers' binding on metals had a median error of 47% (0.09 eV; always guessing the measured median gives 34%), too strong in 6 of 14, with the right sign in 10 of 11 changes over 0.1 eV. Lone atoms' binding, nearly all on metals, had a median error of 26% (0.53 eV; always guessing the measured median gives 15%), too strong in 21 of 26, with the right sign in 48 of 62 changes over 0.1 eV. Whether the flat cluster of six is the lower gave the observed wetting in 50 of 59 pairs, and wrongly said 'wets' in 9 and 'does not wet' in 0, while guessing that metals alone are wetted gets 50. No nitride, silica or passivated face was among these. The search can miss a form's lowest cluster, and the slab, its mesh or a sheet's cell can be too small. A search of twice the effort from another seed, on 25 random pairs whose surface mostly stays intact, ended over 0.1 eV lower for 8 of 129 structures and as much higher for 1 (by at most 1.2 eV, or 11% of that one's binding against free atoms). It found 6 forms that the first hadn't, and missed 3. With a denser mesh (and a metal one layer thicker) or a wider sheet, the binding per atom of 12 clusters of four against free atoms moved by at most 0.09 eV (2%). Heaped less flat moved by at most 0.11 eV (10% of its mean size), but for one case whose new search missed the lowest heap, by 2.0 eV."], "members": [{"member": "4 atoms", "note": "Its own record lists doubts.", "PBEsol": 0.65, "r²SCAN+rVV10": 0.43, "RPBE": -0.19}, {"member": "5 atoms", "note": "Its own record lists doubts.", "PBEsol": 0.13, "r²SCAN+rVV10": 0.39, "RPBE": 0.08}, {"member": "6 atoms", "note": "Its own record lists doubts.", "PBEsol": 0.14}], "agreement": {"margin": 0.05, "all methods": {"on_each_member's_sign": {"agree": 1, "disagree": 1}, "on_each_pair's_order": {"agree": 0, "disagree": 1}}, "r²SCAN+rVV10 against PBEsol": {"on_each_member's_sign": {"agree": 2, "disagree": 0}, "on_each_pair's_order": {"agree": 0, "disagree": 0, "too_close_to_tell": 1}, "mean_difference": 0.02, "mean_absolute_difference_as_percent_of_the_mean_size": 61.5, "mean_absolute_difference_in_changes_between_members_as_percent_of_their_mean_size": 92.3}, "RPBE against PBEsol": {"on_each_member's_sign": {"agree": 1, "disagree": 1}, "on_each_pair's_order": {"agree": 0, "disagree": 1}, "mean_difference": -0.445, "mean_absolute_difference_as_percent_of_the_mean_size": 114.1, "mean_absolute_difference_in_changes_between_members_as_percent_of_their_mean_size": 151.9}}}]}